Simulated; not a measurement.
{"formula": "Na3TcN3", "space_group": "P2_1/c", "property": "orbital make-up of the electronic states", "method": {"name": "r²SCAN, with Löwdin's projections of the states", "program": "our DFT code", "known_error": "In our tests on 61 crystals, our DFT code and VASP agreed within 0.05 eV on a centre and 1 point on a share nine times in ten, but another choice of orbitals often changes a share by 10 to 60% of itself, and typically moves a centre by 0.1 eV, or by 0.3 for an early metal's d and 0.7 for a metal's p."}, "notes": ["Our DFT code projects the states on free atoms' orbitals, made orthogonal by Löwdin's method, and our own script averages over energy, so counts and shares are approximate.", "A shell's centre is the mean energy of the middle 80% of its filled states, over all its element's atoms, and its marks are the means around their 10% and 90% points. Its count includes its share of the bonds, so a formally empty shell has one too.", "What a shell has below the lowest energy that is counted, as in the 2s bands of N, O and F, is left out, so its count can be short.", "Energies are from the valence-band top, and states are counted down to −12 eV. A shell may have gaps between its marks, so its centre is a mean and needn't be a level. Weight in a distant band can pull a mark far out, and the centre too.", "The shares of the highest filled and the lowest empty state are means over any states that are degenerate with them. Those within 0.3 eV can differ, since a flatter band nearby can outweigh that state.", "The rest of the states lies in shells that aren't named, such as most elements' outer s, or in no orbital, as between the atoms. Most metals' empty p shells aren't projected on, so their neighbours' counts and shares take in part of that weight.", "The remaining notes are on the crystal's structure and ground state.", "The gap in r²SCAN is typically 20 to 30% too narrow, by our tests."], "values": {"filled_shells": {"Tc 4d": {"electrons_per_atom": 4.8, "centre_eV": -4.46, "lower_mark_eV": -5.6, "upper_mark_eV": -1.7}, "N 2p": {"electrons_per_atom": 4.2, "centre_eV": -2.9, "lower_mark_eV": -5.1, "upper_mark_eV": -1.2}}, "shares_within_0.3_eV_of_the_valence_band_top_percent": {"Tc 4d": 48, "N 2p": 37, "the rest": 15}, "shares_within_0.3_eV_of_the_conduction_band_bottom_percent": {"Tc 4d": 48, "N 2p": 43, "the rest": 9}, "shares_of_the_highest_filled_state_percent": {"Tc 4d": 46, "N 2p": 42, "the rest": 12}, "shares_of_the_lowest_empty_state_percent": {"Tc 4d": 49, "N 2p": 42, "the rest": 9}}, "structure": {"cell": {"a": 6.671, "b": 6.276, "c": 9.958, "beta": 94.87}, "sites": [["Na", "4e", 0.0672, 0.1127, 0.1552], ["Na", "4e", 0.3619, 0.6899, 0.8099], ["Na", "4e", 0.3696, 0.1735, 0.9179], ["Tc", "4e", 0.1612, 0.587, 0.0641], ["N", "4e", 0.1214, 0.067, 0.3933], ["N", "4e", 0.2467, 0.6495, 0.533], ["N", "4e", 0.3151, 0.0532, 0.6857]], "relaxed_in": "r²SCAN", "starting_structure": "a guess, made by putting other elements into another crystal's structure, and relaxing or resizing it with learned potentials"}, "ground_state": {"method": "r²SCAN", "program": "our DFT code", "energy_above_hull_meV_per_atom": 0, "magnetic_order": "none"}, "notes_on_the_results": {"notes": ["The remaining notes are on the crystal's structure and ground state.", "An estimate puts this formula's other structure higher. It rests on a stored DFT result in our DFT code's r²SCAN+rVV10, shifted by a fit to the scale of our DFT code's r²SCAN. Only the shift depends on a structure that a learned potential relaxed."]}, "run_times": {"this_property": ["Our DFT code, r²SCAN single point with density of states (28 atoms, 48 k-points, 486-point k-mesh for the density of states): 56 s on 16 vCPUs (Intel Xeon)."]}}